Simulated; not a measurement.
{"series": "On oxides, TaF₅ converts the oxide: a metal atom leaves with F ligands, and the rest of the reagent stays", "what_changes": "the surface", "about": "These values are gathered from the members' own records, and the series may have further members that aren't given here. A pair of members is compared in the methods that have both. The methods disagree on it if two put it in opposite orders, each by more than any stated margin, and it's otherwise too close to tell if one is within that margin. Signs are counted likewise. A percentage is null where the mean size is within the margin. Agreement between methods doesn't show that they're right.", "quantities": [{"quantity": "the energy of the conversion, in eV", "methods_and_checks": ["A model of a step in thermal atomic layer etching. Materials and reagents are varied systematically, so this pair needn't be a known or workable etch. Each value is the energy of its equation's right side less the left, so a large positive one is a very unfavourable step. What isn't in square brackets is a gas. Each gas is the one written molecule, though some would condense or form dimers, as those of Al and Ga do strongly. A conversion counts from the free reagent and the bare surface, so it includes the binding of all that stays. The merely adsorbed reagent may lie far lower, so a negative value doesn't show that the oxide is etched. Plane-wave PAW DFT, with no zero-point terms. Learned potentials proposed the structures, r²SCAN+rVV10 converged them, and any other method is a single point on those. RPBE has no dispersion term, so can put a state that dispersion binds, as it does a large adsorbed molecule, far too high. This sort of step hasn't been checked against measurements on surfaces. With two or more ligands on the atom, one search alone can miss a far lower form. "], "members": [{"member": "amorphous SiO₂ with 1.4 free OH per nm²", "note": "[surface] + TaF₅ → [converted surface, 1 F] + SiF₄. In the converted surface, 1 of the surface's own O has changed site. That state's energy includes this, on which the methods can differ much. The reacting Si is in a strained three-membered ring, so it's probably more reactive than most of a silica surface. The whole face can rebuild to a lower form. Its own record lists a doubt.", "r²SCAN+rVV10": -1.25, "HSE06-D3(BJ)": -1.31, "rev-vdW-DF2": -1.04, "RPBE": -0.58, "ωB97M-V": -1.22}, {"member": "bare MgO(100)", "note": "[surface] + TaF₅ → [converted surface, 3 F] + MgF₂.", "r²SCAN+rVV10": 0.16, "HSE06-D3(BJ)": 0.1, "rev-vdW-DF2": 0.18, "RPBE": 0.79, "ωB97M-V": 0.02}, {"member": "bare bixbyite In₂O₃(111)", "note": "[surface] + TaF₅ → [converted surface, 2 F] + InF₃.", "r²SCAN+rVV10": 0.49, "HSE06-D3(BJ)": 0.39, "rev-vdW-DF2": 0.54, "RPBE": 0.58, "ωB97M-V": 0.25}, {"member": "bare bixbyite Y₂O₃(111)", "note": "[surface] + TaF₅ → [converted surface, 2 F] + YF₃.", "r²SCAN+rVV10": -2.92, "HSE06-D3(BJ)": -2.91, "rev-vdW-DF2": -2.8, "RPBE": -2.76, "ωB97M-V": -3.18}, {"member": "bare monoclinic HfO₂(-111)", "note": "[surface] + TaF₅ → [converted surface, 1 F] + HfF₄.", "r²SCAN+rVV10": -0.62, "HSE06-D3(BJ)": -0.71, "rev-vdW-DF2": -0.67, "RPBE": -0.55, "ωB97M-V": -0.65}, {"member": "bare monoclinic ZrO₂(-111)", "note": "[surface] + TaF₅ → [converted surface, 1 F] + ZrF₄.", "r²SCAN+rVV10": -0.67, "HSE06-D3(BJ)": -0.62, "rev-vdW-DF2": -0.69, "RPBE": -0.48, "ωB97M-V": -0.76}, {"member": "bare rutile SnO₂(110)", "note": "[surface] + TaF₅ → [converted surface, 1 F] + SnF₄. Its own record lists a doubt.", "r²SCAN+rVV10": 1.07, "HSE06-D3(BJ)": 0.97, "rev-vdW-DF2": 1.0, "RPBE": 1.17, "ωB97M-V": 0.94}, {"member": "bare rutile TiO₂(110)", "note": "[surface] + TaF₅ → [converted surface, 1 F] + TiF₄. Its own record lists a doubt.", "r²SCAN+rVV10": -0.75, "HSE06-D3(BJ)": -0.84, "rev-vdW-DF2": -0.68, "RPBE": -0.39, "ωB97M-V": -0.89}, {"member": "bare wurtzite ZnO(10-10)", "note": "[surface] + TaF₅ → [converted surface, 3 F] + ZnF₂.", "r²SCAN+rVV10": -0.35, "HSE06-D3(BJ)": -0.57, "rev-vdW-DF2": -0.27, "RPBE": -0.07, "ωB97M-V": -0.69}, {"member": "bare α-Al₂O₃(0001)", "note": "[surface] + TaF₅ → [converted surface, 2 F] + AlF₃.", "r²SCAN+rVV10": -1.6, "HSE06-D3(BJ)": -1.75, "rev-vdW-DF2": -1.67, "RPBE": -1.61, "ωB97M-V": -1.64}, {"member": "bare β-Ga₂O₃(010)", "note": "[surface] + TaF₅ → [converted surface, 2 F] + GaF₃. In the converted surface, 2 of the surface's own O have changed site. That state's energy includes this, on which the methods can differ much. The whole face can rebuild to a lower form.", "r²SCAN+rVV10": -1.66, "HSE06-D3(BJ)": -1.88, "rev-vdW-DF2": -1.43, "RPBE": -1.45, "ωB97M-V": -1.83}], "agreement": {"margin": 0.03, "all methods but RPBE": {"on_each_member's_sign": {"agree": 10, "disagree": 0, "too_close_to_tell": 1}, "on_each_pair's_order": {"agree": 50, "disagree": 3, "too_close_to_tell": 2}}, "all methods": {"on_each_member's_sign": {"agree": 10, "disagree": 0, "too_close_to_tell": 1}, "on_each_pair's_order": {"agree": 48, "disagree": 6, "too_close_to_tell": 1}}, "HSE06-D3(BJ) against r²SCAN+rVV10": {"on_each_member's_sign": {"agree": 11, "disagree": 0}, "on_each_pair's_order": {"agree": 54, "disagree": 1}, "mean_difference": -0.0936, "mean_absolute_difference_as_percent_of_the_mean_size": 10.0, "mean_absolute_difference_in_changes_between_members_as_percent_of_their_mean_size": 7.4}, "rev-vdW-DF2 against r²SCAN+rVV10": {"on_each_member's_sign": {"agree": 11, "disagree": 0}, "on_each_pair's_order": {"agree": 51, "disagree": 1, "too_close_to_tell": 3}, "mean_difference": 0.0518, "mean_absolute_difference_as_percent_of_the_mean_size": 8.6, "mean_absolute_difference_in_changes_between_members_as_percent_of_their_mean_size": 9.5}, "ωB97M-V against r²SCAN+rVV10": {"on_each_member's_sign": {"agree": 10, "disagree": 0, "too_close_to_tell": 1}, "on_each_pair's_order": {"agree": 54, "disagree": 1}, "mean_difference": -0.141, "mean_absolute_difference_as_percent_of_the_mean_size": 14.0, "mean_absolute_difference_in_changes_between_members_as_percent_of_their_mean_size": 9.9}, "RPBE against r²SCAN+rVV10": {"on_each_member's_sign": {"agree": 11, "disagree": 0}, "on_each_pair's_order": {"agree": 49, "disagree": 5, "too_close_to_tell": 1}, "mean_difference": 0.25, "mean_absolute_difference_as_percent_of_the_mean_size": 24.0, "mean_absolute_difference_in_changes_between_members_as_percent_of_their_mean_size": 19.2}}}]}